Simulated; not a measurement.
{"series": "Wet etching by water, helped by ethylenediamine, with 3 further water molecules: Si–OSiH₃, with OH or CH₃ on the centre", "what_changes": "the number of CH₃ groups on the centre", "about": "These values are gathered from the members' own records, and the series may have further members that aren't given here. A pair of members is compared in the methods that have both. The methods disagree on it if two put it in opposite orders, each by more than any stated margin, and it's otherwise too close to tell if one is within that margin. Signs are counted likewise. A percentage is null where the mean size is within the margin. Agreement between methods doesn't show that they're right.", "quantities": [{"quantity": "the free-energy barrier at 25 °C, in kJ/mol, as the largest rise from the separate reactants, their complex or an intermediate", "methods_and_checks": ["Each cluster is a free molecule, whose name gives the bond that breaks after a dash, or as atoms 1 and 2 of its SMILES, and one step's rate isn't a film's etch rate. The functionals' values are def2-TZVPD single points by PySCF 2.15.1, in SMD water unless another continuum is named, on B3LYP-D4's structures, which a learned potential proposed, and with B3LYP-D4's vibrations. Any CCSD(T) is Psi4 1.11's DLPNO, with MP2's correction to the basis limit and ωB97M-V's solvation. The separate reactants are the cluster alone, and the etchant with its waters, each at 1 mol/L but for water, which is pure. Every method's barrier is along the path whose top is the lowest found by ωB97M-V, though it may start from a minimum beside that path, and every method's highest free energy is on that same path, which needn't be the lowest by the other methods. These calculations missed their check against measurements. ωB97M-V's barriers are 13 kJ/mol (17%) off on average for molecules in water, and order 49 of 53 clearly different pairs rightly, but its differences are about as far off as the measured ones are large. Against films' etch rates it's 27 kJ/mol (30%) off for Si, Ge and their compounds, and 44 (54%) too low for metals' oxides. It orders only 24 of 35 clear pairs of films rightly, and wrongly makes nitride faster than silica in dilute HF, and Ge slower than Si in H₂O₂.", "Water's own path also runs in such a bath, so a barrier above water's doesn't mean that this etchant slows the step."], "members": [{"member": "Si(OH)₃–OSiH₃", "note": "Associative.", "ωB97M-V": 48.8, "PBE0-D3(BJ)": 57.7, "r²SCAN-D4": 53.6, "LC-ωPBE-D3(BJ)": 52.2, "ωB97M-V in C-PCM": 53.4}, {"member": "Si(CH₃)(OH)₂–OSiH₃", "note": "Associative.", "ωB97M-V": 61.2, "PBE0-D3(BJ)": 65.8, "r²SCAN-D4": 61.7, "LC-ωPBE-D3(BJ)": 62.2, "ωB97M-V in C-PCM": 61.2}, {"member": "Si(CH₃)₃–OSiH₃", "note": "Associative.", "ωB97M-V": 87.1, "PBE0-D3(BJ)": 90.7, "r²SCAN-D4": 85.3, "LC-ωPBE-D3(BJ)": 88.7, "ωB97M-V in C-PCM": 91.8}], "agreement": {"margin": 4.0, "all methods": {"on_each_member's_sign": {"agree": 3, "disagree": 0}, "on_each_pair's_order": {"agree": 3, "disagree": 0}}, "PBE0-D3(BJ) against ωB97M-V": {"on_each_member's_sign": {"agree": 3, "disagree": 0}, "on_each_pair's_order": {"agree": 3, "disagree": 0}, "mean_difference": 5.7, "mean_absolute_difference_as_percent_of_the_mean_size": 8.7, "mean_absolute_difference_in_changes_between_members_as_percent_of_their_mean_size": 13.8}, "r²SCAN-D4 against ωB97M-V": {"on_each_member's_sign": {"agree": 3, "disagree": 0}, "on_each_pair's_order": {"agree": 3, "disagree": 0}, "mean_difference": 1.17, "mean_absolute_difference_as_percent_of_the_mean_size": 3.6, "mean_absolute_difference_in_changes_between_members_as_percent_of_their_mean_size": 17.2}, "LC-ωPBE-D3(BJ) against ωB97M-V": {"on_each_member's_sign": {"agree": 3, "disagree": 0}, "on_each_pair's_order": {"agree": 3, "disagree": 0}, "mean_difference": 2.0, "mean_absolute_difference_as_percent_of_the_mean_size": 3.0, "mean_absolute_difference_in_changes_between_members_as_percent_of_their_mean_size": 6.3}, "ωB97M-V in C-PCM against ωB97M-V": {"on_each_member's_sign": {"agree": 3, "disagree": 0}, "on_each_pair's_order": {"agree": 3, "disagree": 0}, "mean_difference": 3.1, "mean_absolute_difference_as_percent_of_the_mean_size": 4.7, "mean_absolute_difference_in_changes_between_members_as_percent_of_their_mean_size": 12.3}}}, {"quantity": "the path's highest free energy above the separate reactants at 25 °C, in kJ/mol", "methods_and_checks": ["Each cluster is a free molecule, whose name gives the bond that breaks after a dash, or as atoms 1 and 2 of its SMILES, and one step's rate isn't a film's etch rate. The functionals' values are def2-TZVPD single points by PySCF 2.15.1, in SMD water unless another continuum is named, on B3LYP-D4's structures, which a learned potential proposed, and with B3LYP-D4's vibrations. Any CCSD(T) is Psi4 1.11's DLPNO, with MP2's correction to the basis limit and ωB97M-V's solvation. The separate reactants are the cluster alone, and the etchant with its waters, each at 1 mol/L but for water, which is pure. Every method's barrier is along the path whose top is the lowest found by ωB97M-V, though it may start from a minimum beside that path, and every method's highest free energy is on that same path, which needn't be the lowest by the other methods. These calculations missed their check against measurements. ωB97M-V's barriers are 13 kJ/mol (17%) off on average for molecules in water, and order 49 of 53 clearly different pairs rightly, but its differences are about as far off as the measured ones are large. Against films' etch rates it's 27 kJ/mol (30%) off for Si, Ge and their compounds, and 44 (54%) too low for metals' oxides. It orders only 24 of 35 clear pairs of films rightly, and wrongly makes nitride faster than silica in dilute HF, and Ge slower than Si in H₂O₂.", "Water's own path also runs in such a bath, so a barrier above water's doesn't mean that this etchant slows the step."], "members": [{"member": "Si(OH)₃–OSiH₃", "ωB97M-V": 48.8, "PBE0-D3(BJ)": 50.1, "r²SCAN-D4": 41.7, "LC-ωPBE-D3(BJ)": 49.7, "ωB97M-V in C-PCM": 53.4}, {"member": "Si(CH₃)(OH)₂–OSiH₃", "ωB97M-V": 61.2, "PBE0-D3(BJ)": 60.6, "r²SCAN-D4": 55.7, "LC-ωPBE-D3(BJ)": 62.2, "ωB97M-V in C-PCM": 61.2}, {"member": "Si(CH₃)₃–OSiH₃", "ωB97M-V": 87.1, "PBE0-D3(BJ)": 90.7, "r²SCAN-D4": 85.3, "LC-ωPBE-D3(BJ)": 88.7, "ωB97M-V in C-PCM": 91.8}], "agreement": {"margin": 4.0, "all methods": {"on_each_member's_sign": {"agree": 3, "disagree": 0}, "on_each_pair's_order": {"agree": 3, "disagree": 0}}, "PBE0-D3(BJ) against ωB97M-V": {"on_each_member's_sign": {"agree": 3, "disagree": 0}, "on_each_pair's_order": {"agree": 3, "disagree": 0}, "mean_difference": 1.43, "mean_absolute_difference_as_percent_of_the_mean_size": 2.8, "mean_absolute_difference_in_changes_between_members_as_percent_of_their_mean_size": 11.0}, "r²SCAN-D4 against ωB97M-V": {"on_each_member's_sign": {"agree": 3, "disagree": 0}, "on_each_pair's_order": {"agree": 3, "disagree": 0}, "mean_difference": -4.8, "mean_absolute_difference_as_percent_of_the_mean_size": 7.3, "mean_absolute_difference_in_changes_between_members_as_percent_of_their_mean_size": 13.8}, "LC-ωPBE-D3(BJ) against ωB97M-V": {"on_each_member's_sign": {"agree": 3, "disagree": 0}, "on_each_pair's_order": {"agree": 3, "disagree": 0}, "mean_difference": 1.17, "mean_absolute_difference_as_percent_of_the_mean_size": 1.8, "mean_absolute_difference_in_changes_between_members_as_percent_of_their_mean_size": 1.8}, "ωB97M-V in C-PCM against ωB97M-V": {"on_each_member's_sign": {"agree": 3, "disagree": 0}, "on_each_pair's_order": {"agree": 3, "disagree": 0}, "mean_difference": 3.1, "mean_absolute_difference_as_percent_of_the_mean_size": 4.7, "mean_absolute_difference_in_changes_between_members_as_percent_of_their_mean_size": 12.3}}}]}